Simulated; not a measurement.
{"material": "amorphous Si₇₅Ta₁₆Ti₉ oxynitride with 39% N", "family": "silicate, aluminate and oxynitride glasses", "design": {"Al": 0, "Mg": 0, "Sr": 0, "La": 0, "Y": 0, "Sc": 0, "Ta": 16, "Ti": 9, "nitrogen": 39}, "nominal_atomic_percent": {"Si": 27.37, "Ta": 5.84, "Ti": 3.28, "O": 38.74, "N": 24.77}, "method": "One small cell of this glass, which a learned potential quenched from the melt. r²SCAN in the DFT code relaxed the atoms without spin, in a cell whose volume the potential had set, and HSE06 was run on the result. A gap lies between a cell's highest filled and lowest empty levels at Γ, so tail and defect states count. The formation energy is from the elements' crystals and O₂ and N₂ molecules, with no correction. The quench is many orders of magnitude faster than any real melt's, and the glass has no hydrogen or pores, so a deposited film may be denser or lighter. This composition may crystallise, unmix or lose nitrogen when it is really melted.", "check_against_measurements": "None of these values has been checked against measurements.", "atoms_in_the_cell": {"N": 20, "O": 32, "Si": 23, "Ta": 4, "Ti": 3}, "shows_crystalline_order": false, "formation_energy_ev_per_atom": -2.113, "r2scan_gap_ev": 2.127, "hse06_gap_ev": 3.238, "relaxation": {"converged": true, "steps": 7, "energy_change_ev": -0.215, "largest_force_left_ev_per_angstrom": 0.042}, "structure_from_the_learned_potential": {"cubic_cell_side_angstrom": 10.318, "positions_angstrom": {"N": [[6.978, 4.836, 8.229], [8.937, 6.077, 1.839], [7.429, 3.647, 2.782], [0.451, 1.015, 1.562], [3.321, 0.937, 1.812], [8.423, 3.736, 0.147], [7.165, 6.422, 4.109], [0.919, 2.212, 6.639], [7.407, 9.15, 5.073], [10.232, 7.248, 4.144], [6.122, 3.906, 5.512], [0.67, 6.629, 10.031], [9.11, 9.383, 2.925], [0.701, 9.451, 7.948], [9.693, 8.817, 0.393], [7.224, 0.898, 3.717], [4.584, 5.686, 7.336], [5.746, 1.158, 6.174], [1.944, 7.66, 6.091], [0.13, 9.799, 5.494]], "O": [[2.283, 9.607, 0.096], [5.25, 7.834, 5.448], [7.421, 7.132, 6.937], [2.605, 0.12, 6.138], [4.742, 9.165, 0.254], [4.958, 3.098, 7.805], [9.386, 3.789, 7.812], [6.045, 7.318, 9.247], [9.952, 1.464, 9.081], [5.801, 1.94, 1.49], [7.279, 2.195, 8.65], [1.44, 9.443, 3.12], [6.503, 5.64, 1.202], [3.451, 2.645, 5.784], [0.845, 4.819, 5.961], [3.385, 5.941, 4.968], [4.189, 1.097, 9.46], [6.513, 8.637, 2.464], [3.788, 3.716, 2.116], [1.836, 1.597, 3.991], [1.523, 4.488, 8.406], [6.126, 9.803, 8.403], [0.802, 3.783, 0.424], [8.292, 1.121, 1.292], [8.446, 6.685, 9.477], [2.835, 5.369, 0.408], [8.929, 4.839, 4.468], [3.881, 8.353, 8.115], [1.844, 5.436, 2.961], [4.831, 2.112, 3.801], [8.361, 1.034, 6.427], [4.238, 6.375, 2.405]], "Si": [[3.147, 5.207, 1.998], [3.686, 0.104, 0.345], [8.062, 3.652, 8.794], [6.856, 7.615, 5.482], [7.169, 0.528, 5.447], [2.182, 1.639, 5.607], [4.377, 2.222, 2.274], [7.203, 1.941, 2.359], [0.603, 3.803, 7.23], [9.426, 7.017, 0.421], [7.843, 4.699, 1.405], [7.199, 6.502, 8.456], [8.976, 6.265, 3.581], [1.768, 0.686, 2.626], [5.177, 8.649, 9.074], [9.491, 10.192, 1.496], [7.504, 9.535, 3.409], [1.448, 9.255, 6.389], [7.292, 4.498, 4.348], [5.02, 2.49, 5.341], [0.072, 9.0, 4.007], [1.441, 5.054, 9.942], [5.653, 4.447, 7.206]], "Ta": [[3.862, 7.122, 6.509], [0.986, 8.586, 9.6], [5.673, 1.368, 8.182], [1.531, 6.108, 4.812]], "Ti": [[10.015, 0.811, 7.182], [5.959, 6.864, 2.414], [9.969, 2.349, 0.316]]}}, "structure_relaxed_by_dft": {"cubic_cell_side_angstrom": 10.318, "positions_angstrom": {"N": [[7.005, 4.846, 8.219], [8.965, 6.064, 1.832], [7.443, 3.643, 2.776], [0.446, 1.02, 1.583], [3.32, 0.93, 1.823], [8.429, 3.729, 0.148], [7.133, 6.431, 4.063], [0.928, 2.174, 6.651], [7.401, 9.147, 5.075], [10.233, 7.264, 4.152], [6.122, 3.928, 5.501], [0.681, 6.645, 10.0], [9.095, 9.397, 2.933], [0.765, 9.455, 7.95], [9.679, 8.832, 0.404], [7.213, 0.901, 3.725], [4.629, 5.725, 7.362], [5.756, 1.166, 6.184], [1.911, 7.619, 6.069], [0.113, 9.808, 5.514]], "O": [[2.274, 9.638, 0.097], [5.25, 7.823, 5.434], [7.428, 7.134, 6.924], [2.614, 0.074, 6.1], [4.724, 9.169, 0.235], [4.975, 3.11, 7.761], [9.413, 3.771, 7.842], [6.046, 7.335, 9.23], [9.962, 1.458, 9.11], [5.789, 1.936, 1.497], [7.288, 2.2, 8.647], [1.428, 9.443, 3.151], [6.5, 5.625, 1.241], [3.445, 2.622, 5.8], [0.819, 4.765, 5.959], [3.359, 5.855, 5.027], [4.176, 1.116, 9.46], [6.502, 8.65, 2.458], [3.778, 3.714, 2.114], [1.847, 1.592, 3.993], [1.569, 4.503, 8.388], [6.082, 9.819, 8.391], [0.811, 3.795, 0.394], [8.266, 1.114, 1.302], [8.443, 6.692, 9.487], [2.845, 5.381, 0.406], [8.909, 4.878, 4.462], [3.86, 8.353, 8.102], [1.841, 5.434, 2.963], [4.851, 2.129, 3.81], [8.385, 1.038, 6.406], [4.225, 6.379, 2.441]], "Si": [[3.134, 5.202, 2.003], [3.681, 0.12, 0.338], [8.078, 3.658, 8.802], [6.85, 7.61, 5.48], [7.167, 0.524, 5.453], [2.19, 1.599, 5.607], [4.371, 2.224, 2.289], [7.192, 1.938, 2.365], [0.625, 3.773, 7.249], [9.446, 7.008, 0.414], [7.863, 4.694, 1.4], [7.204, 6.522, 8.451], [8.985, 6.296, 3.569], [1.766, 0.671, 2.638], [5.147, 8.653, 9.05], [9.476, 10.216, 1.511], [7.486, 9.539, 3.415], [1.456, 9.215, 6.381], [7.28, 4.514, 4.328], [5.014, 2.492, 5.36], [0.054, 8.999, 4.014], [1.461, 5.071, 9.92], [5.671, 4.469, 7.202]], "Ta": [[3.871, 7.112, 6.493], [0.96, 8.624, 9.61], [5.675, 1.385, 8.204], [1.53, 6.07, 4.831]], "Ti": [[10.017, 0.753, 7.157], [5.929, 6.889, 2.383], [10.006, 2.362, 0.311]]}}, "run_times": ["a learned potential's quench at 7 K/ps in LAMMPS, 4 melts to a run, 4 runs (400 to 403 atoms): 3,741 to 3,841 s each on 4 vCPUs (AMD EPYC).", "a learned potential's quench of 6 small cells in LAMMPS (77 atoms): 201 s on 4 vCPUs (AMD EPYC).", "r²SCAN relaxation, 6 runs (77 to 82 atoms): 40 to 64 s each on 16 vCPUs (Intel Xeon).", "r²SCAN single point, 6 runs (77 to 82 atoms): 7 to 13 s each on 16 vCPUs (AMD EPYC, Intel Xeon).", "HSE06 single point, 6 runs (77 to 82 atoms): 18 to 29 s each on 16 vCPUs (Intel Xeon)."]}